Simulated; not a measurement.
{"formula": "Sc12Pd6Bi", "space_group": "Im-3", "property": "orbital make-up of the electronic states", "method": {"name": "r²SCAN, with Löwdin's projections of the states", "program": "our DFT code", "known_error": "In our tests on 61 crystals, our DFT code and VASP agreed within 0.05 eV on a centre and 1 point on a share nine times in ten, but another choice of orbitals often changes a share by 10 to 60% of itself, and typically moves a centre by 0.1 eV, or by 0.3 for an early metal's d and 0.7 for a metal's p."}, "notes": ["Our DFT code projects the states on free atoms' orbitals, made orthogonal by Löwdin's method, and our own script averages over energy, so counts and shares are approximate.", "A shell's centre is the mean energy of the middle 80% of its filled states, over all its element's atoms, and its marks are the means around their 10% and 90% points. Its count includes its share of the bonds, so a formally empty shell has one too.", "Energies are from the Fermi level, and states are counted down to −12 eV, or −17 for Sc 3d, Bi 6s and Bi 6p. A shell may have gaps between its marks, so its centre is a mean and needn't be a level. Weight in a distant band can pull a mark far out, and the centre too.", "Densities of states are of both spins, and are converged to about 5%, except beside narrow peaks and in dips. Those at the Fermi level are averaged over about 0.1 eV, so beside a steep edge they take in its tail.", "The rest of the states lies in shells that aren't named, such as most elements' outer s, or in no orbital, as between the atoms. Most metals' empty p shells aren't projected on, so their neighbours' counts and shares take in part of that weight.", "The d shell of Sc is wide enough to take in part of the neighbours' states, so its weight in the filled states and at the Fermi level can be too high.", "These states are calculated without spin–orbit coupling, which would split Bi 6p."], "structure": {"cell": {"a": 9.326}, "sites": [["Sc", "24g", 0, 0.1857, 0.295], ["Pd", "12e", 0.1425, 0, 0.5], ["Bi", "2a", 0, 0, 0]], "relaxed_in": "r²SCAN", "starting_structure": "a guess, made by putting other elements into a known structure and scaling its cell"}, "values": {"filled_shells": {"Sc 3d": {"electrons_per_atom": 1.8, "centre_eV": -1.57, "lower_mark_eV": -4.3, "upper_mark_eV": -0.2}, "Pd 4d": {"electrons_per_atom": 9.2, "centre_eV": -3.88, "lower_mark_eV": -4.8, "upper_mark_eV": -2.9}, "Bi 6s": {"electrons_per_atom": 1.7, "centre_eV": -11.86, "lower_mark_eV": -11.9, "upper_mark_eV": -10.1}, "Bi 6p": {"electrons_per_atom": 4.1, "centre_eV": -3.55, "lower_mark_eV": -4.8, "upper_mark_eV": -1.8}}, "states_at_the_fermi_level_per_eV_per_atom": 0.51, "mean_states_per_eV_per_atom_in_ranges_from_the_fermi_level": {"−1.5 to 0 eV": 0.71, "−0.3 to 0 eV": 1.03, "0 to 0.3 eV": 0.45, "0 to 1.5 eV": 1.08}, "shares_at_the_fermi_level_percent": {"Sc 3d": 71, "Pd 4d": 4, "Bi 6p": 1, "the rest": 23}, "states_at_the_fermi_level_per_eV_per_atom_of_its_element": {"Sc 3d": 0.57, "Pd 4d": 0.069, "Bi 6s": 0.01, "Bi 6p": 0.13}}, "ground_state": {"method": "r²SCAN", "program": "our DFT code", "energy_above_hull_meV_per_atom": 76, "magnetic_order": "none"}, "notes_on_the_results": {"notes": ["Within 1.5 eV of the Fermi level the density of states, per eV and atom and averaged over about 0.1 eV, is highest (1.58) at +0.50 eV. Within 1.5 eV of the Fermi level it is lowest (0.33) at the lower end of that range."]}, "run_times": {"this_property": ["Our DFT code, r²SCAN single point with density of states (19 atoms, 6×6×6 k-mesh, 10×10×10 k-mesh for the density of states): 17 s on 16 vCPUs (AMD EPYC)."]}}